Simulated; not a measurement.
{"material": "Cmc2₁ ZrGeTe₄(010) on F-43m InSb(110)", "family": "junctions of semiconductors and insulators", "design": {"substrate": "InSb", "film": "ZrGeTe4", "fit": 1}, "method": "One abrupt interface between two stoichiometric slabs in vacuum, at 0 K, with the film strained to the substrate. Indices are on the axes of each space group's standard setting. Each crystal was relaxed beforehand in r²SCAN+rVV10 in VASP. The learned potential PET-MAD ranked its faces and endings, and with D3 chose the arrangement, and but for magnetic metals and some other magnets set the film's thinning and inner displacements and each slab's far face, which DFT holds as they are. r²SCAN+rVV10 in our DFT code (PAW, 480 eV, dipole correction) relaxed up to 6 Å on each side of the interface, and the same atoms of each slab alone, for up to three pairs of endings. The values are those of the pair with the highest work of separation less the cost of its two cuts, which is the potential's less what the bare slabs gain in DFT. Band edges are those of the unstrained bulk crystals in HSE06, plus any spin–orbit shift from r²SCAN in VASP, lined up by the atoms' potentials in each slab's middle, and followed to the interface along any field there.", "check_against_measurements": {"summary": "The valence offsets were compared with published measurements on 103 pairs, whatever face was measured, and the conduction offsets on 40, many of them derived from measured gaps. They were 0.91 and 0.93 eV off (root mean square). Half of the valence offsets were within 0.38 eV, but 19 missed by over 1 eV, and the worst by 3.9 eV. Sorted afterwards, those with a face that is said to be made neutral by a partly filled plane, or with a warning of a field, did no better than predicting no change, and those with a gap of over 6 eV were about 1.2 eV off. The work and the dipole are unchecked. About a fifth of the library was added after this comparison: most of its magnets, ordered alloys and semimetals, every crystal of over 24 atoms, and those with Pr, Nd or a noble gas.", "properties": {"valence offset": {"bar": "missed, with a mean error in a change of 0.92 eV, against a bar of 0.35 and 1.76 for predicting no change", "least_change_taken_as_resolved": "0.95 eV"}, "conduction offset": {"bar": "missed, with a mean error in a change of 0.70 eV, against a bar of 0.35 and 1.42 for predicting no change", "least_change_taken_as_resolved": "0.95 eV"}}}, "known_limit": "Our DFT code often warns that a k-mesh, which is shifted off Γ, lacks the crystal's symmetry. For 107 bulk crystals with that warning, the HSE06 gaps were within 0.1 eV of VASP's. Its effect on the slabs is untested.", "warnings": ["Spin–orbit coupling may close or invert ZrGeTe₄'s gap, which these edges don't allow for, so they may be out by a few tenths of an eV.", "Nothing tests how far the two crystals would react in time, or whether this interface could be grown. Other faces, endings or oxygen contents can give very different values."], "caution": "Some of these results are doubtful; see the notes after them.", "substrate": {"formula": "InSb", "space_group": "F-43m", "lattice_lengths_A": [6.528, 6.528, 6.528], "face": "(110)", "cells_in_the_ending": 1, "outer_planes_before_relaxing": "InSb, InSb at 2.3 Å", "on_the_relaxed_bare_face": "each element's outermost atom lies at a depth of 0.0 Å for Sb and 0.8 Å for In", "hse06_gap_eV": 0.09, "r2scan_rvv10_gap_without_spin_orbit_coupling_eV": 0.09, "spin_orbit_coupling_included": true, "bare_ionisation_energy_eV": 4.59, "bare_electron_affinity_eV": 4.5}, "film": {"formula": "ZrGeTe4", "space_group": "Cmc2_1", "lattice_lengths_A": [3.995, 16.255, 11.091], "face": "(010)", "cells_in_the_ending": 1, "outer_planes_before_relaxing": "Te, Te at 1.3 Å, Te at 1.7 Å, Zr at 2.2 Å", "on_the_relaxed_bare_face": "each element's outermost atom lies at a depth of 0.0 Å for Te, 2.2 Å for Zr and 3.3 Å for Ge", "note": "The lattice lengths are the unstrained crystal's, and the bare levels the strained film's.", "hse06_gap_eV": 0.64, "r2scan_rvv10_gap_without_spin_orbit_coupling_eV": 0.45, "spin_orbit_coupling_included": true, "bare_ionisation_energy_eV": 4.77, "bare_electron_affinity_eV": 4.13}, "fit": "2 cells of ZrGeTe₄(010) on 3 of InSb(110), with [100] along [1-1-2], in 90.4 Å² and 132 atoms; the film is strained by +1.9% and +0.1% in the plane and −0.7% along its normal", "values": {"valence_offset_eV": 0.09, "conduction_offset_eV": 0.64, "work_of_separation_J_per_m2": 0.19, "shortest_distance_across_A": 3.06, "interface_dipole_eV": 0.28, "alignment": "a broken gap (type III), with the lower conduction edge in InSb and the higher valence edge in ZrGeTe₄"}, "standard_errors": {"valence_offset_eV": 0.2, "conduction_offset_eV": 0.2, "interface_dipole_eV": 0.2}, "definitions": {"valence_offset_eV": "The film's valence edge less the substrate's.", "conduction_offset_eV": "The film's conduction edge less the substrate's.", "work_of_separation_J_per_m2": "The energy to part the interface into two relaxed slabs, with the film still strained.", "shortest_distance_across_A": "The shortest distance between an atom of the substrate and one of the film.", "interface_dipole_eV": "How far joining raises the film's levels against the substrate's, from where a common vacuum level puts them.", "standard_errors": "Rough allowances for tied endings, a field in a slab, charge in r²SCAN's bands or a semimetal's gap on the k-mesh. They aren't statistical, and leave out the method's own error."}, "search": ["the learned potential PET-MAD, with D3's dispersion, relaxed 32 placings, and has a work of separation of 0.17 J/m² for this one", "InSb ends, before relaxing and in one cell of its face, in InSb, InSb at 2.3 Å", "ZrGeTe₄ ends, before relaxing and in one cell of its face, in Te, Te at 1.3 Å, Te at 1.7 Å, Zr at 2.2 Å"], "other_endings": [], "bonding": "shortest distance across 3.06 Å (Te–Sb, the film's atom first); contacts within 1.17 times their covalent radii and 0.7 Å of both atoms' shortest: Te–Sb 1.1 per nm² at 3.06 Å, Te–In 1.1 per nm² at 3.26 Å", "structure": {"cell_A": [[4.616, 6.528, 0.0], [-9.231, 6.528, 0.0], [0.0, 0.0, 60.48]], "symbols": "In Sb In Sb In Sb In Sb In Sb In Sb In Sb In Sb In Sb In Sb In Sb In Sb In Sb In Sb In Sb In Sb In Sb In Sb In Sb In Sb In Sb In Sb In Sb In Sb In Sb In Sb In Sb In Sb In Sb In Sb Te Te Te Zr Te Ge Ge Te Zr Te Te Te Te Te Te Zr Te Ge Ge Te Zr Te Te Te Te Te Te Zr Te Ge Ge Te Zr Te Te Te Te Te Te Zr Te Ge Ge Te Zr Te Te Te Te Te Te Zr Te Ge Ge Te Zr Te Te Te Te Te Te Zr Te Ge Ge Te Zr Te Te Te", "substrate_atoms": 60, "positions_from_the_learned_potential_A": [[-2.31, 10.26, 7.59], [-4.62, 11.63, 6.78], [-4.61, 6.47, 9.28], [-2.3, 8.11, 9.37], [-2.31, 9.79, 11.65], [-4.62, 11.42, 11.65], [-4.62, 6.53, 13.95], [-2.31, 8.16, 13.95], [-2.31, 9.79, 16.26], [-4.62, 11.42, 16.26], [-4.62, 6.53, 18.57], [-2.31, 8.16, 18.57], [-2.31, 9.79, 20.88], [-4.62, 11.42, 20.88], [-4.62, 6.53, 23.19], [-2.31, 8.16, 23.19], [-2.37, 9.67, 25.63], [-4.65, 11.36, 25.48], [-4.42, 6.82, 27.25], [-2.3, 8.34, 28.19], [2.3, 3.73, 7.59], [0.0, 5.1, 6.78], [-4.61, 13.0, 9.28], [-6.92, 8.11, 9.37], [2.31, 3.26, 11.65], [-0.0, 4.9, 11.65], [0.0, 0.0, 13.95], [-6.92, 8.16, 13.95], [-6.92, 9.79, 16.26], [-0.0, 4.9, 16.26], [0.0, 0.0, 18.57], [-6.92, 8.16, 18.57], [2.31, 3.26, 20.88], [-0.0, 4.9, 20.88], [0.0, 0.0, 23.19], [-6.92, 8.16, 23.19], [-6.94, 9.7, 25.57], [0.03, 4.89, 25.49], [-0.17, 0.36, 27.37], [-6.84, 8.06, 27.9], [-2.31, 3.73, 7.59], [-4.62, 5.1, 6.78], [0.01, 6.47, 9.28], [2.31, 8.11, 9.37], [-2.31, 3.26, 11.65], [-4.62, 4.9, 11.65], [0.0, 6.53, 13.95], [-2.31, 1.63, 13.95], [-2.31, 3.26, 16.26], [-4.62, 4.9, 16.26], [0.0, 6.53, 18.57], [2.31, 8.16, 18.57], [-2.31, 3.26, 20.88], [-4.62, 4.9, 20.88], [0.0, 6.53, 23.19], [-2.31, 1.63, 23.19], [-2.28, 3.29, 25.45], [-4.66, 4.79, 25.4], [0.03, 7.07, 27.26], [-2.34, 2.05, 27.94], [-2.39, 7.64, 53.7], [-4.39, 9.06, 52.49], [0.96, 7.73, 52.13], [-1.56, 9.5, 51.58], [3.77, 5.73, 50.54], [0.11, 5.87, 50.38], [-3.35, 10.77, 49.72], [-2.0, 7.36, 49.56], [1.91, 4.6, 48.51], [-4.83, 9.37, 47.98], [1.38, 7.44, 47.64], [3.33, 6.03, 46.33], [-1.28, 9.29, 45.74], [-3.24, 10.69, 44.43], [-2.52, 2.85, 44.09], [-2.71, 7.86, 43.56], [0.3, 0.84, 42.47], [1.27, 7.53, 42.34], [-6.81, 5.88, 41.67], [-0.85, 9.0, 41.53], [3.06, 6.23, 40.44], [-3.68, 11.0, 39.92], [0.23, 5.81, 39.57], [2.18, 4.39, 38.26], [-2.43, 7.66, 37.67], [-4.39, 9.06, 36.36], [0.94, 7.75, 36.02], [-1.55, 9.5, 35.52], [3.78, 5.75, 34.44], [0.12, 5.89, 34.28], [-3.35, 10.77, 33.61], [-1.99, 7.38, 33.48], [1.9, 4.57, 32.44], [-4.82, 9.33, 31.86], [1.45, 7.36, 31.41], [3.55, 5.92, 30.39], [-4.69, 4.37, 53.7], [-6.7, 5.79, 52.49], [-1.35, 4.46, 52.13], [-3.87, 6.24, 51.58], [1.47, 2.46, 50.54], [-2.19, 2.61, 50.38], [-5.66, 7.51, 49.72], [-4.31, 4.1, 49.56], [-0.4, 1.33, 48.51], [-7.14, 6.11, 47.98], [-0.92, 4.18, 47.64], [1.03, 2.76, 46.33], [-3.59, 6.03, 45.74], [-5.55, 7.42, 44.43], [-0.21, 6.12, 44.09], [-5.02, 4.6, 43.56], [2.61, 4.11, 42.47], [-1.04, 4.27, 42.34], [-4.5, 9.15, 41.67], [-3.16, 5.74, 41.53], [0.75, 2.97, 40.44], [-5.99, 7.74, 39.92], [-2.08, 2.55, 39.57], [-0.13, 1.13, 38.26], [-4.74, 4.4, 37.67], [-6.7, 5.79, 36.36], [-1.37, 4.49, 36.02], [-3.86, 6.23, 35.52], [1.47, 2.47, 34.47], [-2.19, 2.62, 34.28], [-5.65, 7.51, 33.65], [-4.32, 4.09, 33.49], [-0.37, 1.39, 32.42], [-7.1, 6.11, 31.86], [-1.02, 4.23, 31.74], [0.91, 2.92, 30.21]], "relaxed_positions_A": [[-2.31, 10.26, 7.59], [-4.62, 11.63, 6.78], [-4.61, 6.47, 9.28], [-2.3, 8.11, 9.37], [-2.31, 9.79, 11.65], [-4.62, 11.42, 11.65], [-4.62, 6.53, 13.95], [-2.31, 8.16, 13.95], [-2.31, 9.79, 16.26], [-4.62, 11.42, 16.26], [-4.62, 6.53, 18.57], [-2.31, 8.16, 18.57], [-2.31, 9.79, 20.88], [-4.62, 11.42, 20.88], [-4.62, 6.53, 23.19], [-2.31, 8.16, 23.19], [-2.36, 9.67, 25.63], [-4.65, 11.36, 25.48], [-4.4, 6.81, 27.26], [-2.28, 8.36, 28.18], [2.3, 3.73, 7.59], [0.0, 5.1, 6.78], [-4.61, 13.0, 9.28], [-6.92, 8.11, 9.37], [2.31, 3.26, 11.65], [0.0, 4.9, 11.65], [0.0, 0.0, 13.95], [-6.92, 8.16, 13.95], [-6.92, 9.79, 16.26], [0.0, 4.9, 16.26], [0.0, 0.0, 18.57], [-6.92, 8.16, 18.57], [2.31, 3.26, 20.88], [0.0, 4.9, 20.88], [0.0, 0.0, 23.19], [-6.92, 8.16, 23.19], [-6.93, 9.69, 25.59], [0.04, 4.89, 25.49], [-0.14, 0.37, 27.38], [-6.83, 8.05, 27.94], [-2.31, 3.73, 7.59], [-4.62, 5.1, 6.78], [0.01, 6.47, 9.28], [2.31, 8.11, 9.37], [-2.31, 3.26, 11.65], [-4.62, 4.9, 11.65], [0.0, 6.53, 13.95], [-2.31, 1.63, 13.95], [-2.31, 3.26, 16.26], [-4.62, 4.9, 16.26], [0.0, 6.53, 18.57], [2.31, 8.16, 18.57], [-2.31, 3.26, 20.88], [-4.62, 4.9, 20.88], [0.0, 6.53, 23.19], [-2.31, 1.63, 23.19], [-2.28, 3.27, 25.45], [-4.64, 4.78, 25.39], [0.04, 7.05, 27.28], [-2.32, 2.06, 27.95], [-2.4, 7.65, 53.74], [-4.4, 9.07, 52.53], [0.94, 7.74, 52.17], [-1.57, 9.52, 51.62], [3.76, 5.74, 50.57], [0.1, 5.89, 50.42], [-3.36, 10.78, 49.76], [-2.01, 7.37, 49.6], [1.9, 4.61, 48.55], [-4.84, 9.38, 48.02], [1.37, 7.45, 47.68], [3.32, 6.04, 46.37], [-1.29, 9.31, 45.78], [-3.25, 10.7, 44.47], [-2.53, 2.87, 44.13], [-2.72, 7.87, 43.6], [0.29, 0.86, 42.51], [1.26, 7.54, 42.37], [-6.82, 5.9, 41.71], [-0.86, 9.02, 41.57], [3.05, 6.24, 40.48], [-3.69, 11.02, 39.96], [0.22, 5.82, 39.61], [2.17, 4.41, 38.3], [-2.44, 7.68, 37.71], [-4.4, 9.07, 36.4], [0.93, 7.76, 36.06], [-1.57, 9.51, 35.53], [3.79, 5.74, 34.43], [0.12, 5.89, 34.31], [-3.34, 10.77, 33.59], [-2.0, 7.39, 33.5], [1.89, 4.6, 32.43], [-4.83, 9.35, 31.85], [1.44, 7.39, 31.44], [3.52, 5.93, 30.34], [-4.71, 4.39, 53.74], [-6.71, 5.81, 52.53], [-1.36, 4.48, 52.17], [-3.88, 6.25, 51.62], [1.46, 2.48, 50.57], [-2.2, 2.62, 50.42], [-5.67, 7.52, 49.76], [-4.32, 4.11, 49.6], [-0.41, 1.35, 48.55], [-7.15, 6.12, 48.02], [-0.93, 4.19, 47.68], [1.01, 2.78, 46.37], [-3.6, 6.04, 45.78], [-5.56, 7.44, 44.47], [-0.22, 6.13, 44.13], [-5.03, 4.61, 43.6], [2.6, 4.12, 42.51], [-1.05, 4.28, 42.37], [-4.51, 9.16, 41.71], [-3.17, 5.75, 41.57], [0.74, 2.98, 40.48], [-6.0, 7.75, 39.96], [-2.09, 2.56, 39.61], [-0.14, 1.14, 38.3], [-4.75, 4.41, 37.71], [-6.71, 5.8, 36.4], [-1.38, 4.5, 36.06], [-3.87, 6.25, 35.52], [1.48, 2.47, 34.45], [-2.2, 2.62, 34.31], [-5.64, 7.5, 33.63], [-4.32, 4.1, 33.51], [-0.39, 1.38, 32.41], [-7.11, 6.13, 31.84], [-1.03, 4.24, 31.79], [0.86, 2.96, 30.16]], "largest_force_eV_per_A": 0.046}, "notes_on_the_results": {"warnings": ["r²SCAN inverts InSb's bands, at least with spin–orbit coupling, so its shifts are those of its p and s levels at Γ, which were told apart once beforehand. Its edges are less sure for that.", "In r²SCAN's narrower gaps the two crystals' bands overlap, so charge that passes between them may make the offsets too small."]}, "run_times": ["structure search with the learned potential PET-MAD and D3 (132 atoms): 267 s on 16 vCPUs (AMD EPYC).", "r²SCAN+rVV10 potentials and edges of a bulk crystal in our DFT code, 2 runs (2 to 12 atoms): 5 to 12 s each on 16 vCPUs (AMD EPYC).", "HSE06 band edges of a bulk crystal in our DFT code, 2 runs (2 to 12 atoms): 6 to 29 s each on 16 vCPUs (AMD EPYC).", "r²SCAN+rVV10 relaxation of a slab in our DFT code, 3 runs (60 to 132 atoms): 43 to 309 s each on 16 vCPUs (AMD EPYC).", "r²SCAN+rVV10 single point of a slab in our DFT code, 3 runs (60 to 132 atoms): 35 to 250 s each on 16 vCPUs (AMD EPYC)."]}